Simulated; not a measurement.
{"material": "F-43m InP(110) on I-42d ZnSiAs₂(101)", "family": "junctions of semiconductors and insulators", "design": {"substrate": "ZnSiAs2", "film": "InP", "fit": 1}, "method": "One abrupt interface between two stoichiometric slabs in vacuum, at 0 K, with the film strained to the substrate. Indices are on the axes of each space group's standard setting. Each crystal was relaxed beforehand in r²SCAN+rVV10 in VASP. The learned potential PET-MAD ranked its faces and endings, and with D3 chose the arrangement, and but for magnetic metals and some other magnets set the film's thinning and inner displacements and each slab's far face, which DFT holds as they are. r²SCAN+rVV10 in our DFT code (PAW, 480 eV, dipole correction) relaxed up to 6 Å on each side of the interface, and the same atoms of each slab alone, for up to three pairs of endings. The values are those of the pair with the highest work of separation less the cost of its two cuts, which is the potential's less what the bare slabs gain in DFT. Band edges are those of the unstrained bulk crystals in HSE06, plus any spin–orbit shift from r²SCAN in VASP, lined up by the atoms' potentials in each slab's middle, and followed to the interface along any field there.", "check_against_measurements": {"summary": "The valence offsets were compared with published measurements on 103 pairs, whatever face was measured, and the conduction offsets on 40, many of them derived from measured gaps. They were 0.91 and 0.93 eV off (root mean square). Half of the valence offsets were within 0.38 eV, but 19 missed by over 1 eV, and the worst by 3.9 eV. Sorted afterwards, those with a face that is said to be made neutral by a partly filled plane, or with a warning of a field, did no better than predicting no change, and those with a gap of over 6 eV were about 1.2 eV off. The work and the dipole are unchecked. About a fifth of the library was added after this comparison: most of its magnets, ordered alloys and semimetals, every crystal of over 24 atoms, and those with Pr, Nd or a noble gas.", "properties": {"valence offset": {"bar": "missed, with a mean error in a change of 0.92 eV, against a bar of 0.35 and 1.76 for predicting no change", "least_change_taken_as_resolved": "0.95 eV"}, "conduction offset": {"bar": "missed, with a mean error in a change of 0.70 eV, against a bar of 0.35 and 1.42 for predicting no change", "least_change_taken_as_resolved": "0.95 eV"}}}, "known_limit": "Our DFT code often warns that a k-mesh, which is shifted off Γ, lacks the crystal's symmetry. For 107 bulk crystals with that warning, the HSE06 gaps were within 0.1 eV of VASP's. Its effect on the slabs is untested.", "warnings": ["Nothing tests how far the two crystals would react in time, or whether this interface could be grown. Other faces, endings or oxygen contents can give very different values."], "caution": "Some of these results are doubtful; see the notes after them.", "substrate": {"formula": "ZnSiAs2", "space_group": "I-42d", "lattice_lengths_A": [5.592, 5.592, 10.902], "face": "(101)", "cells_in_the_ending": 2, "outer_planes_before_relaxing": "Zn, As at 0.6 Å, Zn at 1.2 Å, As₂ at 1.9 Å", "on_the_relaxed_bare_face": "each element's outermost atom lies at a depth of 0.0 Å for As, 0.5 Å for Zn and 2.0 Å for Si", "hse06_gap_eV": 1.69, "r2scan_rvv10_gap_without_spin_orbit_coupling_eV": 1.37, "spin_orbit_coupling_included": true, "bare_ionisation_energy_eV": 5.19, "bare_electron_affinity_eV": 3.5}, "film": {"formula": "InP", "space_group": "F-43m", "lattice_lengths_A": [5.886, 5.886, 5.886], "face": "(110)", "cells_in_the_ending": 1, "outer_planes_before_relaxing": "InP, InP at 2.1 Å", "on_the_relaxed_bare_face": "each element's outermost atom lies at a depth of 0.0 Å for P and 0.7 Å for In", "note": "The lattice lengths are the unstrained crystal's, and the bare levels the strained film's.", "hse06_gap_eV": 1.38, "r2scan_rvv10_gap_without_spin_orbit_coupling_eV": 1.06, "spin_orbit_coupling_included": true, "bare_ionisation_energy_eV": 5.52, "bare_electron_affinity_eV": 4.14}, "fit": "3 cells of InP(110) on 2 of ZnSiAs₂(101), with [001] along [010], in 68.5 Å² and 146 atoms; the film is strained by −1.9% and −5.0% in the plane and +3.2% along its normal", "values": {"valence_offset_eV": -0.27, "conduction_offset_eV": -0.58, "work_of_separation_J_per_m2": 0.94, "shortest_distance_across_A": 2.24, "interface_dipole_eV": 0.05, "alignment": "staggered (type II), with the lower conduction edge in InP and the higher valence edge in ZnSiAs₂"}, "standard_errors": {}, "definitions": {"valence_offset_eV": "The film's valence edge less the substrate's.", "conduction_offset_eV": "The film's conduction edge less the substrate's.", "work_of_separation_J_per_m2": "The energy to part the interface into two relaxed slabs, with the film still strained.", "shortest_distance_across_A": "The shortest distance between an atom of the substrate and one of the film.", "interface_dipole_eV": "How far joining raises the film's levels against the substrate's, from where a common vacuum level puts them."}, "search": ["the learned potential PET-MAD, with D3's dispersion, relaxed 32 placings, and has a work of separation of 0.96 J/m² for this one", "ZnSiAs₂(101) is made neutral by a partly filled outer plane, and ends, before relaxing and in 2 cells of its face, in Zn, As at 0.6 Å, Zn at 1.2 Å, As₂ at 1.9 Å", "InP ends, before relaxing and in one cell of its face, in InP, InP at 2.1 Å"], "other_endings": [], "bonding": "shortest distance across 2.24 Å (P–Zn, the film's atom first); contacts within 1.17 times their covalent radii and 0.7 Å of both atoms' shortest: P–Zn 2.9 per nm² at 2.24–2.30 Å, P–Si 1.5 per nm² at 2.36 Å, In–As 4.4 per nm² at 2.55–2.94 Å", "structure": {"cell_A": [[5.592, 0.0, 0.0], [0.0, 12.252, 0.0], [0.0, 0.0, 61.44]], "symbols": "Zn As Zn As As Si Si As As Si Si As As Zn Zn As As Zn Zn As As Si Si As As Si Si As As Zn Zn As As Zn Zn As As Si Si As As Si Si As As Zn Zn As As Zn Zn As As Si Si As As Si Si As As Zn Zn As As Zn Zn As As Si Si As As Si Si As As Zn As Zn In P In P In P In P In P In P In P In P In P In P In P In P In P In P In P In P In P In P In P In P In P In P In P In P In P In P In P In P In P In P In P In P In P", "substrate_atoms": 80, "positions_from_the_learned_potential_A": [[0.09, 0.06, 7.29], [1.81, 1.49, 6.77], [0.43, 3.08, 8.0], [4.02, 11.01, 8.26], [1.57, 5.23, 8.17], [2.78, 0.74, 8.79], [0.32, 6.82, 9.31], [1.38, 8.84, 9.22], [4.14, 2.59, 9.46], [5.56, 10.58, 10.05], [2.82, 4.46, 10.03], [1.4, 0.14, 10.64], [4.14, 6.33, 10.68], [0.02, 2.03, 11.32], [2.72, 8.25, 11.26], [4.25, 10.02, 11.94], [1.48, 3.9, 11.92], [2.8, 11.87, 12.55], [5.59, 5.75, 12.55], [4.19, 1.5, 13.23], [1.4, 7.63, 13.23], [2.8, 3.32, 13.79], [5.59, 9.45, 13.79], [1.33, 11.3, 14.41], [4.12, 5.17, 14.41], [5.59, 0.9, 15.04], [2.8, 7.02, 15.04], [1.4, 2.71, 15.59], [4.19, 8.84, 15.59], [5.59, 4.6, 16.28], [2.8, 10.72, 16.28], [4.26, 0.32, 16.9], [1.47, 6.45, 16.9], [2.8, 2.17, 17.52], [5.59, 8.3, 17.52], [4.19, 4.05, 18.21], [1.4, 10.18, 18.21], [2.8, 5.87, 18.77], [5.59, 12.0, 18.77], [1.33, 1.6, 19.39], [4.12, 7.72, 19.39], [5.59, 3.45, 20.01], [2.8, 9.57, 20.01], [1.4, 5.27, 20.57], [4.19, 11.39, 20.57], [5.59, 7.15, 21.25], [2.8, 1.02, 21.25], [4.26, 2.87, 21.88], [1.47, 9.0, 21.88], [2.8, 4.72, 22.5], [5.59, 10.85, 22.5], [4.19, 6.61, 23.18], [1.4, 0.48, 23.18], [2.8, 8.42, 23.74], [5.59, 2.3, 23.74], [1.33, 4.15, 24.36], [4.12, 10.27, 24.36], [5.59, 6.0, 24.99], [2.8, 12.13, 24.99], [1.4, 7.82, 25.55], [4.19, 1.69, 25.55], [0.07, 9.76, 26.16], [2.75, 3.52, 26.28], [4.27, 5.34, 26.86], [1.47, 11.65, 26.83], [2.81, 7.19, 27.39], [5.5, 1.15, 27.64], [4.12, 9.16, 27.89], [1.42, 2.96, 28.32], [2.84, 11.03, 28.62], [5.58, 4.79, 28.76], [1.34, 6.67, 29.22], [4.16, 0.49, 29.71], [5.58, 8.57, 29.59], [2.73, 2.32, 30.25], [1.15, 10.54, 30.1], [4.14, 4.23, 30.63], [2.78, 6.2, 31.12], [4.31, 8.03, 31.4], [2.71, 9.65, 31.64], [0.63, 12.12, 54.01], [1.88, 1.91, 54.67], [3.01, 1.9, 52.35], [4.46, 12.11, 52.23], [0.23, 12.11, 50.09], [1.69, 1.9, 50.15], [3.01, 1.9, 47.98], [4.46, 12.11, 47.98], [0.21, 12.11, 45.83], [1.66, 1.9, 45.83], [3.01, 1.9, 43.68], [4.46, 12.11, 43.68], [0.21, 12.11, 41.54], [1.66, 1.9, 41.54], [3.01, 1.9, 39.39], [4.46, 12.11, 39.39], [0.16, 12.21, 37.16], [1.72, 1.91, 37.13], [2.93, 1.88, 34.84], [4.53, 12.22, 34.85], [0.17, 12.12, 32.44], [1.7, 1.98, 32.35], [0.63, 3.95, 54.01], [1.88, 5.99, 54.67], [3.01, 5.99, 52.35], [4.46, 3.94, 52.23], [0.23, 3.95, 50.09], [1.69, 5.99, 50.15], [3.01, 5.99, 47.98], [4.46, 3.94, 47.98], [0.21, 3.94, 45.83], [1.66, 5.99, 45.83], [3.01, 5.99, 43.68], [4.46, 3.94, 43.68], [0.21, 3.94, 41.54], [1.66, 5.99, 41.54], [3.01, 5.99, 39.39], [4.46, 3.94, 39.39], [0.17, 3.88, 37.2], [1.63, 5.92, 37.28], [3.01, 5.9, 35.18], [4.46, 3.87, 34.98], [0.15, 3.99, 32.77], [1.64, 5.97, 33.09], [0.63, 8.03, 54.01], [1.88, 10.07, 54.67], [3.01, 10.07, 52.35], [4.46, 8.03, 52.23], [0.23, 8.03, 50.09], [1.69, 10.07, 50.15], [3.01, 10.07, 47.98], [4.46, 8.03, 47.98], [0.21, 8.03, 45.83], [1.66, 10.07, 45.83], [3.01, 10.07, 43.68], [4.46, 8.03, 43.68], [0.21, 8.03, 41.54], [1.66, 10.07, 41.54], [3.01, 10.07, 39.39], [4.46, 8.03, 39.39], [0.29, 8.02, 37.33], [1.61, 10.15, 37.34], [3.12, 10.19, 35.34], [4.35, 8.01, 35.37], [0.29, 8.04, 33.42], [1.53, 10.21, 33.46]], "relaxed_positions_A": [[0.09, 0.06, 7.29], [1.81, 1.49, 6.77], [0.43, 3.08, 8.0], [4.02, 11.01, 8.26], [1.57, 5.23, 8.17], [2.78, 0.74, 8.79], [0.32, 6.82, 9.31], [1.38, 8.84, 9.22], [4.14, 2.59, 9.46], [5.56, 10.58, 10.05], [2.82, 4.46, 10.03], [1.4, 0.14, 10.64], [4.14, 6.33, 10.68], [0.02, 2.03, 11.32], [2.72, 8.25, 11.26], [4.25, 10.02, 11.94], [1.48, 3.9, 11.92], [2.8, 11.87, 12.55], [5.59, 5.75, 12.55], [4.19, 1.5, 13.23], [1.4, 7.63, 13.23], [2.8, 3.32, 13.79], [5.59, 9.45, 13.79], [1.33, 11.3, 14.41], [4.12, 5.17, 14.41], [5.59, 0.9, 15.04], [2.8, 7.02, 15.04], [1.4, 2.71, 15.59], [4.19, 8.84, 15.59], [5.59, 4.6, 16.28], [2.8, 10.72, 16.28], [4.26, 0.32, 16.9], [1.47, 6.45, 16.9], [2.8, 2.17, 17.52], [5.59, 8.3, 17.52], [4.19, 4.05, 18.21], [1.4, 10.18, 18.21], [2.8, 5.87, 18.77], [5.59, 12.0, 18.77], [1.33, 1.6, 19.39], [4.12, 7.72, 19.39], [5.59, 3.45, 20.01], [2.8, 9.57, 20.01], [1.4, 5.27, 20.57], [4.19, 11.39, 20.57], [5.59, 7.15, 21.25], [2.8, 1.02, 21.25], [4.26, 2.87, 21.88], [1.47, 9.0, 21.88], [2.8, 4.72, 22.5], [5.59, 10.85, 22.5], [4.19, 6.61, 23.18], [1.4, 0.48, 23.18], [2.8, 8.42, 23.74], [5.59, 2.3, 23.74], [1.33, 4.15, 24.36], [4.12, 10.27, 24.36], [5.59, 6.0, 24.99], [2.8, 12.13, 24.99], [1.4, 7.82, 25.55], [4.19, 1.69, 25.55], [0.08, 9.77, 26.16], [2.74, 3.52, 26.28], [4.27, 5.34, 26.86], [1.48, 11.66, 26.84], [2.81, 7.19, 27.39], [5.5, 1.15, 27.65], [4.11, 9.17, 27.9], [1.42, 2.96, 28.34], [2.84, 11.02, 28.63], [5.58, 4.8, 28.76], [1.33, 6.67, 29.22], [4.15, 0.49, 29.73], [5.56, 8.57, 29.59], [2.73, 2.34, 30.26], [1.16, 10.51, 30.11], [4.15, 4.25, 30.62], [2.78, 6.21, 31.12], [4.32, 8.04, 31.42], [2.73, 9.67, 31.67], [0.61, 12.13, 54.03], [1.87, 1.92, 54.69], [3.0, 1.91, 52.37], [4.45, 12.12, 52.26], [0.22, 12.13, 50.11], [1.68, 1.92, 50.17], [2.99, 1.91, 48.0], [4.45, 12.12, 48.0], [0.2, 12.12, 45.85], [1.65, 1.91, 45.85], [2.99, 1.91, 43.7], [4.45, 12.12, 43.7], [0.2, 12.12, 41.56], [1.65, 1.91, 41.56], [2.99, 1.91, 39.41], [4.45, 12.12, 39.41], [0.14, 12.21, 37.17], [1.72, 1.91, 37.14], [2.92, 1.88, 34.85], [4.55, 12.23, 34.84], [0.19, 12.1, 32.39], [1.69, 1.98, 32.34], [0.61, 3.96, 54.03], [1.87, 6.0, 54.69], [3.0, 6.0, 52.37], [4.45, 3.96, 52.26], [0.22, 3.96, 50.11], [1.68, 6.0, 50.17], [2.99, 6.0, 48.0], [4.45, 3.96, 48.0], [0.2, 3.96, 45.85], [1.65, 6.0, 45.85], [2.99, 6.0, 43.7], [4.45, 3.96, 43.7], [0.2, 3.96, 41.56], [1.65, 6.0, 41.56], [2.99, 6.0, 39.41], [4.45, 3.96, 39.41], [0.16, 3.88, 37.22], [1.62, 5.92, 37.3], [3.01, 5.9, 35.19], [4.47, 3.87, 35.0], [0.15, 3.99, 32.78], [1.65, 5.97, 33.1], [0.61, 8.05, 54.03], [1.87, 10.09, 54.69], [3.0, 10.08, 52.37], [4.45, 8.04, 52.26], [0.22, 8.04, 50.11], [1.68, 10.08, 50.17], [2.99, 10.08, 48.0], [4.45, 8.04, 48.0], [0.2, 8.04, 45.85], [1.65, 10.08, 45.85], [2.99, 10.08, 43.7], [4.45, 8.04, 43.7], [0.2, 8.04, 41.56], [1.65, 10.08, 41.56], [2.99, 10.08, 39.41], [4.45, 8.04, 39.41], [0.27, 8.02, 37.33], [1.6, 10.16, 37.36], [3.12, 10.22, 35.37], [4.34, 8.02, 35.37], [0.3, 8.04, 33.43], [1.53, 10.22, 33.48]], "largest_force_eV_per_A": 0.028}, "notes_on_the_results": {"warnings": ["ZnSiAs₂'s bare levels, and so the dipole, are those of its partly filled plane, and may be far from a real surface's. So may the line-up, where the crystals hardly bond."]}, "run_times": ["structure search with the learned potential PET-MAD and D3 (146 atoms): 307 s on 16 vCPUs (AMD EPYC).", "r²SCAN+rVV10 potentials and edges of a bulk crystal in our DFT code, 2 runs (2 to 8 atoms): 8 to 13 s each on 16 vCPUs (AMD EPYC, Intel Xeon).", "HSE06 band edges of a bulk crystal in our DFT code, 2 runs (2 to 8 atoms): 18 to 19 s each on 16 vCPUs (Intel Xeon).", "r²SCAN+rVV10 relaxation of a slab in our DFT code, 3 runs (66 to 146 atoms): 79 to 641 s each on 16 vCPUs (Intel Xeon).", "r²SCAN+rVV10 single point of a slab in our DFT code, 3 runs (66 to 146 atoms): 42 to 202 s each on 16 vCPUs (Intel Xeon)."]}